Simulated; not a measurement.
{"series": "Paramagnetic pairs with Be on a site of B in bulk hexagonal BN, at the charge -1", "what_changes": "its partner (a small v is a vacancy)", "about": "These values are gathered from the members' own records, and the series may have further members that aren't given here. A pair of members is compared in the methods that have both. The methods disagree on it if two put it in opposite orders, each by more than any stated margin, and it's otherwise too close to tell if one is within that margin. Signs are counted likewise. A percentage is null where the mean size is within the margin. Agreement between methods doesn't show that they're right.", "quantities": [{"quantity": "the principal hyperfine coupling of ¹¹B, for the shell and along the axis where it's largest in HSE06, in MHz", "methods_and_checks": ["These are calculated by DFT in VASP, in HSE06, a dielectric-dependent PBE0, r²SCAN and PBEsol, all at HSE06's static structure, with no spin–orbit coupling. Even in the hybrids, a small isotropic part can be off by tens of per cent or more for that reason, as each record's tests on radicals show. Each cell has one k-point. For the same spin density a coupling goes as 1/S. Against measured couplings, HSE06's median error in size was 7% for nuclei other than transition-metal guests' own, which passed our check, and 39% for those, which missed it: d³ and d⁵ ions were too small, and the d⁷ and d⁸ ions of Co, Ni and Cu too large."], "members": [{"member": "Be_B, S = 1/2", "HSE06": -27.8, "DD-PBE0": -28.0, "r²SCAN": -30.9, "PBEsol": -19.7}, {"member": "C_B, S = 1/2", "HSE06": 16.3, "DD-PBE0": 16.6, "r²SCAN": 23.4, "PBEsol": 14.3}, {"member": "H_i, S = 1/2", "note": "never the lowest charge", "HSE06": 35.0, "DD-PBE0": 35.3, "r²SCAN": 43.9, "PBEsol": 36.7}, {"member": "Si_B, S = 1/2", "note": "never the lowest charge", "HSE06": -3.39, "DD-PBE0": -3.36, "r²SCAN": -2.87, "PBEsol": -3.15}, {"member": "v_B, S = 1/2", "HSE06": -22.2, "DD-PBE0": -22.4, "r²SCAN": -28.0, "PBEsol": -17.7}, {"member": "v_N, S = 1/2", "HSE06": 47.1, "DD-PBE0": 47.2, "r²SCAN": 71.1, "PBEsol": 42.4}], "agreement": {"margin": 1.0, "all methods": {"on_each_member's_sign": {"agree": 6, "disagree": 0}, "on_each_pair's_order": {"agree": 15, "disagree": 0}}, "DD-PBE0 against HSE06": {"on_each_member's_sign": {"agree": 6, "disagree": 0}, "on_each_pair's_order": {"agree": 15, "disagree": 0}, "mean_difference": 0.055, "mean_absolute_difference_as_percent_of_the_mean_size": 0.7, "mean_absolute_difference_in_changes_between_members_as_percent_of_their_mean_size": 0.7}, "r²SCAN against HSE06": {"on_each_member's_sign": {"agree": 6, "disagree": 0}, "on_each_pair's_order": {"agree": 15, "disagree": 0}, "mean_difference": 5.27, "mean_absolute_difference_as_percent_of_the_mean_size": 32.6, "mean_absolute_difference_in_changes_between_members_as_percent_of_their_mean_size": 33.9}, "PBEsol against HSE06": {"on_each_member's_sign": {"agree": 6, "disagree": 0}, "on_each_pair's_order": {"agree": 15, "disagree": 0}, "mean_difference": 1.31, "mean_absolute_difference_as_percent_of_the_mean_size": 14.0, "mean_absolute_difference_in_changes_between_members_as_percent_of_their_mean_size": 15.0}}}, {"quantity": "the principal hyperfine coupling of ¹⁴N, for the shell and along the axis where it's largest in HSE06, in MHz", "methods_and_checks": ["These are calculated by DFT in VASP, in HSE06, a dielectric-dependent PBE0, r²SCAN and PBEsol, all at HSE06's static structure, with no spin–orbit coupling. Even in the hybrids, a small isotropic part can be off by tens of per cent or more for that reason, as each record's tests on radicals show. Each cell has one k-point. For the same spin density a coupling goes as 1/S. Against measured couplings, HSE06's median error in size was 7% for nuclei other than transition-metal guests' own, which passed our check, and 39% for those, which missed it: d³ and d⁵ ions were too small, and the d⁷ and d⁸ ions of Co, Ni and Cu too large."], "members": [{"member": "Be_B, S = 1/2", "HSE06": 86.8, "DD-PBE0": 87.4, "r²SCAN": 102.0, "PBEsol": 63.9}, {"member": "C_B, S = 1/2", "HSE06": -8.68, "DD-PBE0": -8.84, "r²SCAN": -7.25, "PBEsol": -6.29}, {"member": "H_i, S = 1/2", "note": "never the lowest charge", "HSE06": 53.9, "DD-PBE0": 54.3, "r²SCAN": 60.2, "PBEsol": 45.9}, {"member": "Si_B, S = 1/2", "note": "never the lowest charge", "HSE06": 25.8, "DD-PBE0": 26.0, "r²SCAN": 27.8, "PBEsol": 24.4}, {"member": "v_B, S = 1/2", "HSE06": 146.0, "DD-PBE0": 147.0, "r²SCAN": 167.0, "PBEsol": 125.0}, {"member": "v_N, S = 1/2", "HSE06": -3.45, "DD-PBE0": -3.48, "r²SCAN": -2.43, "PBEsol": -3.35}], "agreement": {"margin": 1.0, "all methods": {"on_each_member's_sign": {"agree": 6, "disagree": 0}, "on_each_pair's_order": {"agree": 15, "disagree": 0}}, "DD-PBE0 against HSE06": {"on_each_member's_sign": {"agree": 6, "disagree": 0}, "on_each_pair's_order": {"agree": 15, "disagree": 0}, "mean_difference": 0.335, "mean_absolute_difference_as_percent_of_the_mean_size": 0.7, "mean_absolute_difference_in_changes_between_members_as_percent_of_their_mean_size": 0.7}, "r²SCAN against HSE06": {"on_each_member's_sign": {"agree": 6, "disagree": 0}, "on_each_pair's_order": {"agree": 15, "disagree": 0}, "mean_difference": 7.83, "mean_absolute_difference_as_percent_of_the_mean_size": 14.5, "mean_absolute_difference_in_changes_between_members_as_percent_of_their_mean_size": 13.6}, "PBEsol against HSE06": {"on_each_member's_sign": {"agree": 6, "disagree": 0}, "on_each_pair's_order": {"agree": 15, "disagree": 0}, "mean_difference": -8.47, "mean_absolute_difference_as_percent_of_the_mean_size": 17.2, "mean_absolute_difference_in_changes_between_members_as_percent_of_their_mean_size": 18.3}}}]}